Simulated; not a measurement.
{"formula": "Mg2RhH5", "space_group": "P4/nmm", "property": "phonon spectrum", "method": {"name": "harmonic phonons by finite displacements in r²SCAN", "program": "Our DFT code for the forces and phonopy 4.13 for the interpolation, with our own scripts for the force constants and sums", "known_error": "In our tests of r²SCAN, 11 of 136 crystals with a measured structure had an imaginary mode, and in 7 crystals whose lowest mode was at 20i to 73i cm⁻¹, VASP's lay within 9 cm⁻¹ of it."}, "notes": ["The force constants are from frozen waves at 6 distinct wavevectors, on a superlattice that is at least 9 Å across.", "The LO–TO splitting is from Born charges and ε∞ found by perturbation theory in our DFT code with r²SCAN.", "The zone's boundary is listed only where a wave doubles the cell.", "The dispersion's lines are in the reciprocal axes of the conventional cell, and run from Γ up to the wave that doubles the primitive cell. A point with * is interpolated, which is least sure for the lowest branches, and can make a real mode imaginary. At ζ = 0 the longitudinal modes have their shift for that direction. On a superlattice under 10 Å across, a low mode with * can be off by half or more, as one was in our test of HfVGe.", "A negative frequency is an imaginary one."], "caution": "Some of these results are doubtful; see the notes after them.", "structure": {"origin_choice": 2, "cell": {"a": 4.571, "c": 6.825}, "sites": [["Mg", "2a", 0.75, 0.25, 0], ["Mg", "2b", 0.75, 0.25, 0.5], ["Rh", "2c", 0.25, 0.25, 0.2447], ["H", "2c", 0.25, 0.25, 0.9973], ["H", "8j", 0.0019, 0.0019, 0.7284]], "relaxed_in": "r²SCAN", "starting_structure": "a guess, made by putting other elements into another crystal's structure, and relaxing or resizing it with learned potentials"}, "values": {"has_imaginary_modes": null, "highest_frequency_cm-1": 2022, "optical_frequencies_at_gamma_cm-1": [-19, -19, 141, 151, 151, 173, 173, 177, 177, 178, 185, 207, 219, 231, 231, 233, 301, 301, 339, 427, 427, 487, 546, 711, 711, 711, 714, 736, 736, 886, 886, 889, 889, 920, 924, 1651, 1662, 1784, 1784, 1787, 1787, 1971, 1980, 2011, 2017], "frequencies_at_zone_boundary_cm-1": {"Z": [74, 74, 78, 78, 136, 137, 155, 160, 160, 163, 163, 197, 222, 225, 225, 226, 226, 230, 269, 269, 296, 315, 424, 424, 448, 574, 713, 713, 724, 725, 734, 734, 886, 886, 889, 889, 918, 922, 1660, 1675, 1779, 1779, 1792, 1792, 1970, 1981, 2011, 2018], "R": [99, 99, 102, 102, 175, 175, 177, 177, 179, 179, 204, 204, 209, 209, 217, 217, 269, 269, 323, 323, 374, 374, 418, 418, 535, 535, 708, 708, 722, 722, 725, 725, 842, 842, 888, 888, 905, 905, 1645, 1645, 1736, 1736, 1833, 1833, 1997, 1997, 2000, 2000], "X": [99, 99, 118, 118, 165, 165, 167, 167, 186, 186, 191, 191, 199, 199, 231, 231, 279, 279, 327, 327, 368, 368, 417, 417, 532, 532, 704, 704, 724, 724, 725, 725, 842, 842, 890, 890, 908, 908, 1651, 1651, 1735, 1735, 1839, 1839, 1998, 1998, 2000, 2000], "M": [135, 135, 136, 136, 149, 149, 152, 152, 154, 154, 183, 183, 220, 220, 236, 236, 250, 250, 330, 330, 420, 420, 536, 536, 547, 547, 699, 699, 712, 712, 735, 735, 852, 852, 859, 859, 861, 861, 1648, 1648, 1778, 1778, 1778, 1778, 1975, 1975, 2022, 2022], "A": [136, 136, 140, 140, 154, 154, 158, 158, 169, 169, 176, 176, 183, 183, 252, 252, 284, 284, 314, 314, 410, 410, 537, 537, 544, 544, 704, 704, 713, 713, 734, 734, 852, 852, 859, 859, 861, 861, 1654, 1654, 1769, 1769, 1786, 1786, 1975, 1975, 2021, 2021]}, "dispersion_cm-1": {"(ζ, 0, 0)": {"ζ = 0": [-19, -19, 0, 0, 0, 141, 151, 151, 173, 177, 177, 178, 185, 207, 219, 231, 231, 233, 279, 301, 301, 339, 427, 429, 487, 546, 711, 711, 714, 720, 736, 736, 886, 888, 889, 889, 920, 924, 1651, 1662, 1784, 1787, 1787, 1818, 1971, 1980, 2011, 2017], "ζ = 1/4*": [63, 64, 78, 107, 132, 142, 162, 164, 173, 173, 176, 180, 193, 207, 220, 239, 279, 290, 299, 322, 323, 338, 405, 417, 512, 535, 706, 709, 718, 720, 732, 732, 867, 867, 888, 890, 914, 916, 1650, 1657, 1757, 1761, 1812, 1827, 1988, 1990, 2006, 2008], "ζ = 1/2": [99, 99, 118, 118, 165, 165, 167, 167, 186, 186, 191, 191, 199, 199, 231, 231, 279, 279, 327, 327, 368, 368, 417, 417, 532, 532, 704, 704, 724, 724, 725, 725, 842, 842, 890, 890, 908, 908, 1651, 1651, 1735, 1735, 1839, 1839, 1998, 1998, 2000, 2000]}, "(ζ, ζ, 0)": {"ζ = 0": [-19, -19, 0, 0, 0, 141, 151, 151, 173, 177, 177, 178, 185, 207, 219, 231, 231, 233, 279, 301, 301, 339, 427, 429, 487, 546, 711, 711, 714, 720, 736, 736, 886, 888, 889, 889, 920, 924, 1651, 1662, 1784, 1787, 1787, 1818, 1971, 1980, 2011, 2017], "ζ = 1/4*": [85, 97, 106, 141, 141, 141, 146, 157, 161, 170, 176, 195, 200, 214, 216, 261, 270, 289, 302, 339, 368, 389, 410, 433, 529, 536, 705, 706, 712, 722, 728, 736, 865, 865, 874, 876, 903, 903, 1649, 1654, 1778, 1781, 1783, 1789, 1994, 1999, 2006, 2007], "ζ = 1/2": [135, 135, 136, 136, 149, 149, 152, 152, 154, 154, 183, 183, 220, 220, 236, 236, 250, 250, 330, 330, 420, 420, 536, 536, 547, 547, 699, 699, 712, 712, 735, 735, 852, 852, 859, 859, 861, 861, 1648, 1648, 1778, 1778, 1778, 1778, 1975, 1975, 2022, 2022]}, "(0, 0, ζ)": {"ζ = 0": [-19, -19, 0, 0, 0, 141, 151, 151, 173, 173, 177, 177, 185, 207, 219, 231, 231, 233, 279, 301, 301, 339, 427, 427, 487, 546, 711, 711, 711, 729, 736, 736, 886, 886, 889, 889, 920, 924, 1662, 1677, 1784, 1784, 1787, 1787, 1971, 1980, 2011, 2017], "ζ = 1/4*": [40, 40, 74, 74, 75, 148, 148, 148, 171, 171, 174, 193, 193, 203, 220, 231, 231, 232, 285, 290, 290, 329, 425, 425, 465, 563, 712, 712, 716, 728, 735, 735, 886, 886, 889, 889, 919, 923, 1661, 1676, 1781, 1781, 1790, 1790, 1970, 1981, 2011, 2017], "ζ = 1/2": [74, 74, 78, 78, 136, 137, 155, 160, 160, 163, 163, 197, 222, 225, 225, 226, 226, 230, 269, 269, 296, 315, 424, 424, 448, 574, 713, 713, 724, 725, 734, 734, 886, 886, 889, 889, 918, 922, 1660, 1675, 1779, 1779, 1792, 1792, 1970, 1981, 2011, 2018]}}, "density_of_states": {"bin_width_cm-1": 200, "percent_of_modes": [26, 20, 9, 12, 12, 0, 0, 0, 10, 7, 4], "percent_imaginary": "<0.1"}, "mean_frequency_cm-1": null, "zero_point_energy_meV_per_atom": null, "vibrational_entropy_J_per_K_mol_atoms": null, "isochoric_heat_capacity_J_per_K_mol_atoms": null}, "ground_state": {"method": "r²SCAN", "program": "our DFT code", "energy_above_hull_meV_per_atom": 0, "magnetic_order": "none"}, "notes_on_the_results": {"notes": ["It isn't settled whether any mode is imaginary. The lowest calculated mode is 19i cm⁻¹ at Γ. That mode's stiffness is within the calculation's noise of zero. It has 49% of its kinetic energy on Rh, 39% on H and 12% on Mg. H moves furthest.", "The optical frequencies at Γ are without the shift of the longitudinal modes, which takes none above the highest.", "The sums over the modes don't count as values, since they need every mode to be real, which is in doubt. With every imaginary mode taken as a real one of the same size, the sums over the zone give a mean frequency of 719 cm⁻¹, a zero-point energy of 133.7 meV per atom, and at 298 K an entropy of 14.4 and a heat capacity of 13.9 J/(K·mol of atoms). The lowest gap in the spectrum runs from 574 to 699 cm⁻¹.", "The remaining notes are on the crystal's structure and ground state.", "Learned potentials relaxed some other structures of this formula and put them higher, and DFT didn't calculate them, so one may still be lower.", "At its size, the gap in r²SCAN is typically 20 to 40% too narrow, by our tests, and can be under half the real one."]}, "run_times": {"this_property": ["Our DFT code, r²SCAN single point (16 atoms, 512 k-points): 21 s on 4 vCPUs (Intel Xeon).", "Our DFT code, r²SCAN single point, 39 runs: from 12 s (16 atoms, 512 k-points) to 55 s (32 atoms, 256 k-points) on 16 vCPUs, summing to 24 min.", "Our DFT code, r²SCAN DFPT permittivity and Born charges with their ground state (16 atoms, 100 k-points, further k-points of its own for the field's response): 13 s on 16 vCPUs (Intel Xeon).", "phonopy, phonon spectrum and thermal properties from given force constants (16 atoms): 3 s on 4 vCPUs (AMD EPYC).", "phonopy, phonon density of states from given force constants (16 atoms): 3 s on 4 vCPUs (AMD EPYC).", "phonopy, phonon dispersion from given force constants (16 atoms): 1 s on 4 vCPUs (AMD EPYC).", "Together these used 6.4 vCPU-hours."]}}